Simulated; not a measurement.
{"formula": "Fr2LiRh3F12", "space_group": "R-3m", "property": "effective masses", "method": {"name": "r²SCAN without spin–orbit coupling or phonons, as the bare bands' conductivity masses, averaged over each edge's carriers at 300 K", "program": "The DFT code and BoltzTraP2 26.3.1"}, "notes": ["A carrier's mass is the harmonic mean over directions.", "The distance to the next band is the least at one k-point, among the states within 0.1 eV of the edge.", "Spin–orbit coupling on its heavy atoms can change the masses markedly.", "Values are capped at 50 mₑ. A heavier mass is only rough, and the interpolation's noise can make it far too light.", "Coordinates of k are in the reciprocal axes of the conventional cell.", "The remaining notes are on the crystal's structure and ground state.", "Nearly all the compounds of Fr from which the hull is built are copies of like elements' compounds, so a missing competing phase is likelier than usual.", "In our tests on compounds of Rh, Ir, Pd, Pt or Au with oxygen or a halogen, the gap in r²SCAN was typically 30 to 50% narrower than HSE06's, which may itself be too wide."], "caution": "Some of these results are doubtful; see the notes after them.", "structure": {"cell": {"a": 7.295, "c": 18.404}, "sites": [["Fr", "6c", 0, 0, 0.3665], ["Li", "3a", 0, 0, 0], ["Rh", "9d", 0.5, 0, 0.5], ["F", "18h", 0.1323, 0.8677, 0.9373], ["F", "18h", 0.1348, 0.8652, 0.1913]], "relaxed_in": "r²SCAN", "starting_structure": "a guess, made by putting other elements into another crystal's structure, with its cell estimated from like compounds, by learned potentials and a fit to DFT's volumes"}, "values": {"electron_mass_mₑ": 6.1, "electron_masses_by_direction_mₑ": {"in the ab plane": 4.1, "along c": "over 50"}, "electron_density_of_states_mass_mₑ": 13, "effective_density_of_conduction_states_at_300_K_per_cm3": 1.2e+21, "conduction_bottom_at": "zone-boundary point k = (0, 0, 1.5)", "distance_to_the_next_conduction_band_eV": 0.0, "hole_mass_mₑ": 11, "hole_masses_by_direction_mₑ": {"in the ab plane": 7.9, "along c": 48}, "hole_density_of_states_mass_mₑ": 11, "effective_density_of_valence_states_at_300_K_per_cm3": 9.3e+20, "valence_top_at": "Γ", "distance_to_the_next_valence_band_eV": 0.01}, "ground_state": {"method": "r²SCAN", "program": "dft", "energy_above_hull_meV_per_atom": 0, "magnetic_order": "none"}, "notes_on_the_results": {"notes": ["Electrons, whose edge lies at the zone-boundary point k = (0, 0, 1.5): 4.12 mₑ in the ab plane and 200 along c, with a harmonic mean of 6.12. Their density-of-states mass, with all bands and valleys, is 12.8 mₑ. Two bands meet at the edge, to within 5 meV.", "With spin–orbit coupling the valence top is at the zone-boundary point k = (0, 0, 1.5), so the holes' masses may differ from these.", "The gap of these bands, 1.56 eV, is well under HSE06's with spin–orbit coupling, 3.26, but HSE06 can overstate the gaps of such compounds, so either may be the nearer."], "on_the_method": {"known_error": "We have no test on bands as narrow as its electrons' and holes', whose masses depend strongly on the functional, and whose real carriers often hop as small polarons."}}, "run_times": {"this_property": ["r²SCAN single point with band energies, 2 runs (18 atoms, 50 k-points): 19 s (bands at 1 k-point) and 32 s (bands at 32 k-points) on 4 vCPUs (Intel Xeon).", "r²SCAN single point with band energies, 3 runs (18 atoms, 50 k-points): from 28 s to 56 s (both of those: bands at 320 k-points) on 16 vCPUs (Intel Xeon), summing to 1.9 min.", "BoltzTraP2, band interpolation and Boltzmann transport (18 atoms, 8 bands, 187 irreducible k-points): 3 s on 4 vCPUs (AMD EPYC).", "Together these used 34 vCPU-minutes."]}}